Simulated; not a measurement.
{"formula": "Mg3Pt2In", "space_group": "Fd-3m", "property": "plasma frequency and Fermi velocity", "method": {"name": "r²SCAN", "program": "The DFT code and BoltzTraP2 26.3.1", "known_error": "In our tests on 28 metals, its plasma frequencies missed the measured ones by 13% in the median and were mostly too high, most of all in the magnets Fe and FeSn, at 1.7 and 2.6 times the measured."}, "notes": ["BoltzTraP2 interpolated the bands from 286 irreducible k-points. The sums over the Fermi surface are at 300 K, without spin–orbit coupling. The plasma frequency is Drude's, unscreened. All electrons are taken to have one mean free path λ, which isn't calculated. Correlations that make electrons heavier are left out."], "structure": {"origin_choice": 2, "cell": {"a": 12.197}, "sites": [["Mg", "48f", 0.426, 0.125, 0.125], ["Pt", "32e", 0.2255, 0.2255, 0.2255], ["In", "16c", 0, 0, 0]], "relaxed_in": "r²SCAN", "starting_structure": "a guess, made by putting other elements into another crystal's structure, and relaxing or resizing it with learned potentials"}, "values": {"plasma_frequency_eV": 3.35, "rms_fermi_velocity_1e5_m_per_s": 4.61, "resistivity_times_mean_free_path_1e-16_ohm_m2": 21.9}, "ground_state": {"method": "r²SCAN", "program": "dft", "energy_above_hull_meV_per_atom": 37, "magnetic_order": "none"}, "notes_on_the_results": {"notes": ["On their own k-mesh, these sums have 0.38 states per eV and atom at the Fermi level."]}, "run_times": {"this_property": ["r²SCAN single point with band energies, 9 runs (24 atoms, 5×5×5 k-mesh): from 7 s (bands at 29 k-points) to 89 s (bands at 320 k-points) on 16 vCPUs, summing to 6.6 min.", "BoltzTraP2, band interpolation and Boltzmann transport, 5 runs (24 atoms, 7 bands): from 3 s (16 irreducible k-points) to 7 s (120 irreducible k-points) on 4 vCPUs, summing to 23 s.", "Together these used 1.8 vCPU-hours."]}}